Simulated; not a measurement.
{"material": "I222 Ag₂BaSnSe₄(010) on R-3m Ge₄As₂Te₇(0001)", "family": "junctions of semiconductors and insulators", "design": {"substrate": "Ge4As2Te7", "film": "Ag2BaSnSe4", "fit": 1}, "method": "One abrupt interface between two stoichiometric slabs in vacuum, at 0 K, with the film strained to the substrate. Indices are on the axes of each space group's standard setting. Each crystal was relaxed beforehand in r²SCAN+rVV10 in VASP. The learned potential PET-MAD ranked its faces and endings, and with D3 chose the arrangement, and but for magnetic metals and some other magnets set the film's thinning and inner displacements and each slab's far face, which DFT holds as they are. r²SCAN+rVV10 in our DFT code (PAW, 480 eV, dipole correction) relaxed up to 6 Å on each side of the interface, and the same atoms of each slab alone, for up to three pairs of endings. The values are those of the pair with the highest work of separation less the cost of its two cuts, which is the potential's less what the bare slabs gain in DFT. Band edges are those of the unstrained bulk crystals in HSE06, plus any spin–orbit shift, lined up by the atoms' potentials in each slab's middle, and followed to the interface along any field there. The spin–orbit shifts of Ge₄As₂Te₇ are HSE06's own, on that build. They're how far the whole zone's edges move, against the mean potential, when the coupling is turned on. The spin–orbit shifts of Ag₂BaSnSe₄ are from r²SCAN in VASP.", "check_against_measurements": {"summary": "The valence offsets were compared with published measurements on 103 pairs, whatever face was measured, and the conduction offsets on 40, many of them derived from measured gaps. They were 0.91 and 0.93 eV off (root mean square). Half of the valence offsets were within 0.38 eV, but 19 missed by over 1 eV, and the worst by 3.9 eV. Sorted afterwards, those with a face that is said to be made neutral by a partly filled plane, or with a warning of a field, did no better than predicting no change, and those with a gap of over 6 eV were about 1.2 eV off. The work and the dipole are unchecked. About a fifth of the library was added after this comparison: most of its magnets, ordered alloys and semimetals, every crystal of over 24 atoms, and those with Pr, Nd or a noble gas.", "properties": {"valence offset": {"bar": "missed, with a mean error in a change of 0.92 eV, against a bar of 0.35 and 1.76 for predicting no change", "least_change_taken_as_resolved": "0.95 eV"}, "conduction offset": {"bar": "missed, with a mean error in a change of 0.70 eV, against a bar of 0.35 and 1.42 for predicting no change", "least_change_taken_as_resolved": "0.95 eV"}}}, "known_limit": "Our DFT code often warns that a k-mesh, which is shifted off Γ, lacks the crystal's symmetry. For 107 bulk crystals with that warning, the HSE06 gaps were within 0.1 eV of VASP's. Its effect on the slabs is untested.", "warnings": ["Nothing tests how far the two crystals would react in time, or whether this interface could be grown. Other faces, endings or oxygen contents can give very different values."], "caution": "Some of these results are doubtful; see the notes after them.", "substrate": {"formula": "Ge4As2Te7", "space_group": "R-3m", "lattice_lengths_A": [4.142, 4.142, 70.963], "face": "(0001)", "cells_in_the_ending": 1, "outer_planes_before_relaxing": "Te, As at 1.5 Å", "on_the_relaxed_bare_face": "each element's outermost atom lies at a depth of 0.0 Å for Te, 1.5 Å for As and 5.1 Å for Ge", "hse06_gap_eV": 0.12, "r2scan_rvv10_gap_without_spin_orbit_coupling_eV": 0.11, "spin_orbit_coupling_included": true, "bare_ionisation_energy_eV": 4.52, "bare_electron_affinity_eV": 4.4}, "film": {"formula": "Ag2BaSnSe4", "space_group": "I222", "lattice_lengths_A": [7.139, 7.479, 8.349], "face": "(010)", "cells_in_the_ending": 1, "outer_planes_before_relaxing": "Se₂, Ag₂BaSn at 1.5 Å, Se₂ at 3.0 Å", "on_the_relaxed_bare_face": "each element's outermost atom lies at a depth of 0.0 Å for Se, 1.4 Å for Sn, 1.6 Å for Ag and 1.7 Å for Ba", "note": "The lattice lengths are the unstrained crystal's, and the bare levels the strained film's.", "hse06_gap_eV": 0.87, "r2scan_rvv10_gap_without_spin_orbit_coupling_eV": 0.39, "spin_orbit_coupling_included": true, "bare_ionisation_energy_eV": 5.07, "bare_electron_affinity_eV": 4.2}, "fit": "1 cell of Ag₂BaSnSe₄(010) on 4 of Ge₄As₂Te₇(0001), with [100] along [10-10], in 59.4 Å² and 100 atoms; the film is strained by +0.5% and −0.8% in the plane and +0.2% along its normal", "values": {"valence_offset_eV": -0.43, "conduction_offset_eV": 0.32, "work_of_separation_J_per_m2": 0.26, "shortest_distance_across_A": 3.39, "interface_dipole_eV": 0.12, "alignment": "straddling (type I), with the lower conduction edge in Ge₄As₂Te₇ and the higher valence edge in Ge₄As₂Te₇"}, "standard_errors": {}, "definitions": {"valence_offset_eV": "The film's valence edge less the substrate's.", "conduction_offset_eV": "The film's conduction edge less the substrate's.", "work_of_separation_J_per_m2": "The energy to part the interface into two relaxed slabs, with the film still strained.", "shortest_distance_across_A": "The shortest distance between an atom of the substrate and one of the film.", "interface_dipole_eV": "How far joining raises the film's levels against the substrate's, from where a common vacuum level puts them."}, "search": ["the learned potential PET-MAD, with D3's dispersion, relaxed 32 placings, and has a work of separation of 0.25 J/m² for this one", "Ge₄As₂Te₇ ends, before relaxing and in one cell of its face, in Te, As at 1.5 Å", "Ag₂BaSnSe₄ ends, before relaxing and in one cell of its face, in Se₂, Ag₂BaSn at 1.5 Å, Se₂ at 3.0 Å", "Ag₂BaSnSe₄ is chiral, and the search may have laid it in either hand"], "other_endings": [], "bonding": "shortest distance across 3.39 Å (Se–Te, the film's atom first); contacts within 1.17 times their covalent radii and 0.7 Å of both atoms' shortest: none", "structure": {"cell_A": [[0.0, 7.175, 0.0], [-8.285, 0.0, 0.0], [0.0, 0.0, 60.48]], "symbols": "Te As Te Ge Te Ge Te Ge Te Ge Te As Te Te As Te Ge Te Ge Te Ge Te Ge Te As Te Te As Te Ge Te Ge Te Ge Te Ge Te As Te Te As Te Ge Te Ge Te Ge Te Ge Te As Te Se Se Ag Ag Ba Sn Se Se Se Se Ag Ag Ba Sn Se Se Se Se Ag Ag Ba Sn Se Se Se Se Ag Ag Ba Sn Se Se Se Se Ag Ag Ba Sn Se Se Se Se Ag Ag Ba Sn Se Se", "substrate_atoms": 52, "positions_from_the_learned_potential_A": [[-8.28, 0.0, 7.68], [-4.14, 2.39, 9.22], [-2.07, 1.2, 11.05], [-4.14, 0.0, 12.72], [-4.14, 2.39, 14.51], [-2.07, 1.2, 16.23], [-4.14, 0.0, 17.99], [-4.14, 2.39, 19.75], [-2.07, 1.2, 21.46], [-2.07, 3.59, 23.26], [-4.12, 2.39, 24.9], [-2.1, 1.25, 26.75], [-6.32, 3.64, 28.34], [-2.07, 3.59, 7.68], [-6.21, 5.98, 9.22], [-4.14, 4.78, 11.05], [-6.21, 3.59, 12.72], [-6.21, 5.98, 14.51], [-4.14, 4.78, 16.23], [-6.21, 3.59, 17.99], [-6.21, 5.98, 19.75], [-4.14, 4.78, 21.46], [-4.14, 7.17, 23.26], [-6.19, 6.01, 24.93], [-4.14, 4.86, 26.77], [-8.25, 0.04, 28.31], [-4.14, 0.0, 7.68], [-8.28, 2.39, 9.22], [-6.21, 1.2, 11.05], [-8.28, 0.0, 12.72], [-8.28, 2.39, 14.51], [-6.21, 1.2, 16.23], [0.0, 0.0, 17.99], [-8.28, 2.39, 19.75], [-6.21, 1.2, 21.46], [-6.21, 3.59, 23.26], [-8.28, 2.39, 24.94], [-6.26, 1.15, 26.8], [-2.04, 3.55, 28.27], [-6.21, 3.59, 7.68], [-2.07, 5.98, 9.22], [-8.28, 4.78, 11.05], [-2.07, 3.59, 12.72], [-2.07, 5.98, 14.51], [0.0, 4.78, 16.23], [-2.07, 3.59, 17.99], [-2.07, 5.98, 19.75], [-0.0, 4.78, 21.46], [-0.0, 7.17, 23.26], [-2.11, 5.96, 24.9], [-0.0, 4.74, 26.8], [-4.14, 7.14, 28.33], [-0.06, 1.8, 52.8], [-5.15, 6.16, 52.79], [-5.29, 4.15, 51.25], [-8.19, 3.81, 51.25], [-2.6, 0.38, 51.15], [-6.75, 0.4, 51.43], [-8.17, 6.01, 49.93], [-5.32, 1.95, 49.94], [-4.06, 5.47, 48.97], [-1.14, 2.48, 48.97], [-1.1, 0.38, 47.51], [-4.09, 0.41, 47.51], [-6.74, 3.98, 47.52], [-2.6, 3.98, 47.52], [-4.05, 2.52, 46.04], [-1.15, 5.44, 46.04], [-8.19, 1.88, 45.24], [-5.29, 6.08, 45.24], [-5.25, 3.97, 43.76], [-8.23, 3.99, 43.76], [-2.6, 0.39, 43.77], [-6.74, 0.39, 43.78], [-8.19, 6.11, 42.29], [-5.29, 1.86, 42.29], [-4.05, 5.47, 41.49], [-1.14, 2.49, 41.49], [-1.1, 0.38, 40.01], [-4.09, 0.41, 40.01], [-6.74, 3.98, 40.02], [-2.6, 3.98, 40.03], [-4.05, 2.52, 38.54], [-1.15, 5.44, 38.54], [-8.19, 1.88, 37.74], [-5.29, 6.08, 37.75], [-5.26, 3.98, 36.27], [-8.24, 3.98, 36.27], [-2.6, 0.39, 36.28], [-6.74, 0.39, 36.29], [-8.18, 6.08, 34.81], [-5.29, 1.88, 34.8], [-4.07, 5.52, 33.87], [-1.13, 2.45, 33.89], [-1.13, 0.29, 32.55], [-4.04, 0.49, 32.51], [-6.74, 3.98, 32.58], [-2.6, 3.98, 32.44], [-4.16, 2.54, 31.03], [-1.04, 5.44, 31.04]], "relaxed_positions_A": [[-8.28, 0.0, 7.68], [-4.14, 2.39, 9.22], [-2.07, 1.2, 11.05], [-4.14, 0.0, 12.72], [-4.14, 2.39, 14.51], [-2.07, 1.2, 16.23], [-4.14, 0.0, 17.99], [-4.14, 2.39, 19.75], [-2.07, 1.2, 21.46], [-2.07, 3.59, 23.26], [-4.11, 2.37, 24.94], [-2.13, 1.31, 26.75], [-6.31, 3.6, 28.38], [-2.07, 3.59, 7.68], [-6.21, 5.98, 9.22], [-4.14, 4.78, 11.05], [-6.21, 3.59, 12.72], [-6.21, 5.98, 14.51], [-4.14, 4.78, 16.23], [-6.21, 3.59, 17.99], [-6.21, 5.98, 19.75], [-4.14, 4.78, 21.46], [-4.14, 7.17, 23.26], [-6.2, 5.98, 24.97], [-4.1, 4.93, 26.75], [-8.23, 0.01, 28.35], [-4.14, 0.0, 7.68], [-8.28, 2.39, 9.22], [-6.21, 1.2, 11.05], [-8.28, 0.0, 12.72], [-8.28, 2.39, 14.51], [-6.21, 1.2, 16.23], [0.0, 0.0, 17.99], [-8.28, 2.39, 19.75], [-6.21, 1.2, 21.46], [-6.21, 3.59, 23.26], [-8.27, 2.36, 24.97], [-6.27, 1.19, 26.84], [-2.04, 3.56, 28.29], [-6.21, 3.59, 7.68], [-2.07, 5.98, 9.22], [-8.28, 4.78, 11.05], [-2.07, 3.59, 12.72], [-2.07, 5.98, 14.51], [0.0, 4.78, 16.23], [-2.07, 3.59, 17.99], [-2.07, 5.98, 19.75], [0.0, 4.78, 21.46], [0.0, 7.17, 23.26], [-2.11, 5.95, 24.95], [0.02, 4.77, 26.87], [-4.13, 7.16, 28.35], [-0.07, 1.8, 52.79], [-5.16, 6.16, 52.79], [-5.3, 4.14, 51.24], [-8.2, 3.81, 51.24], [-2.61, 0.38, 51.14], [-6.75, 0.4, 51.43], [-8.17, 6.01, 49.93], [-5.32, 1.94, 49.93], [-4.06, 5.47, 48.96], [-1.15, 2.48, 48.96], [-1.11, 0.38, 47.5], [-4.1, 0.4, 47.5], [-6.75, 3.98, 47.51], [-2.6, 3.98, 47.52], [-4.06, 2.52, 46.03], [-1.15, 5.44, 46.03], [-8.2, 1.88, 45.23], [-5.29, 6.08, 45.23], [-5.25, 3.97, 43.75], [-8.24, 3.99, 43.75], [-2.6, 0.39, 43.76], [-6.74, 0.39, 43.77], [-8.2, 6.1, 42.28], [-5.29, 1.85, 42.28], [-4.05, 5.47, 41.48], [-1.15, 2.49, 41.49], [-1.11, 0.38, 40.0], [-4.1, 0.4, 40.01], [-6.75, 3.98, 40.02], [-2.6, 3.98, 40.02], [-4.06, 2.52, 38.53], [-1.15, 5.44, 38.54], [-8.2, 1.88, 37.74], [-5.29, 6.08, 37.74], [-5.26, 4.0, 36.24], [-8.23, 3.96, 36.24], [-2.6, 0.39, 36.26], [-6.74, 0.39, 36.29], [-8.17, 6.08, 34.81], [-5.31, 1.88, 34.81], [-4.08, 5.51, 33.87], [-1.14, 2.46, 33.89], [-1.15, 0.29, 32.58], [-4.04, 0.49, 32.54], [-6.75, 3.98, 32.52], [-2.61, 3.98, 32.42], [-4.15, 2.52, 31.04], [-1.08, 5.47, 31.04]], "largest_force_eV_per_A": 0.042}, "notes_on_the_results": {"warnings": ["Spin–orbit coupling may close or invert Ge₄As₂Te₇'s gap, so its edges may be out by a few tenths of an eV.", "The comparison with measurements had no search of the whole zone, and took every spin–orbit shift from r²SCAN, so it doesn't test how the edges of Ge₄As₂Te₇ are found here."]}, "run_times": ["structure search with the learned potential PET-MAD and D3 (100 atoms): 139 s on 16 vCPUs (AMD EPYC).", "r²SCAN+rVV10 potentials and edges of a bulk crystal in our DFT code, 2 runs (8 to 13 atoms): 8 s each on 16 vCPUs (AMD EPYC).", "HSE06 band edges of a bulk crystal in our DFT code, 2 runs (8 to 13 atoms): 16 to 43 s each on 16 vCPUs (AMD EPYC).", "r²SCAN+rVV10 relaxation of a slab in our DFT code, 3 runs (48 to 100 atoms): 29 to 277 s each on 16 vCPUs (AMD EPYC, Intel Xeon).", "r²SCAN+rVV10 single point of a slab in our DFT code, 3 runs (48 to 100 atoms): 48 to 801 s each on 16 vCPUs (AMD EPYC, Intel Xeon).", "HSE06 band edges of Ge₄As₂Te₇, at listed points and over the zone, in our DFT code (13 atoms): 103 s on 16 vCPUs (AMD EPYC).", "HSE06 band edges of Ge₄As₂Te₇ over the zone, without and with spin–orbit coupling, each started from r²SCAN, in our DFT code (13 atoms): 436 s on 16 vCPUs (Intel Xeon).", "HSE06 band edges of Ag₂BaSnSe₄, at listed points and over the zone, in our DFT code (8 atoms): 20 s on 16 vCPUs (AMD EPYC)."]}